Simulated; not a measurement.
{"material": "Cmc2₁ SrBi₂Ta₂O₉(100) on P4₂/nmc HfO₂(001)", "family": "junctions of semiconductors and insulators", "design": {"substrate": "HfO2 P4_2/nmc", "film": "SrBi2Ta2O9", "fit": 1}, "method": "One abrupt interface between two stoichiometric slabs in vacuum, at 0 K, with the film strained to the substrate. Indices are on the axes of each space group's standard setting. Each crystal was relaxed beforehand in r²SCAN+rVV10 in VASP. The learned potential PET-MAD ranked its faces and endings, and with D3 chose the arrangement, and but for magnetic metals and some other magnets set the film's thinning and inner displacements and each slab's far face, which DFT holds as they are. r²SCAN+rVV10 in our DFT code (PAW, 480 eV, dipole correction) relaxed up to 6 Å on each side of the interface, and the same atoms of each slab alone, for up to three pairs of endings. The values are those of the pair with the highest work of separation less the cost of its two cuts, which is the potential's less what the bare slabs gain in DFT. Band edges are those of the unstrained bulk crystals in HSE06, plus any spin–orbit shift from r²SCAN in VASP, lined up by the atoms' potentials in each slab's middle, and followed to the interface along any field there.", "check_against_measurements": {"summary": "The valence offsets were compared with published measurements on 103 pairs, whatever face was measured, and the conduction offsets on 40, many of them derived from measured gaps. They were 0.91 and 0.93 eV off (root mean square). Half of the valence offsets were within 0.38 eV, but 19 missed by over 1 eV, and the worst by 3.9 eV. Sorted afterwards, those with a face that is said to be made neutral by a partly filled plane, or with a warning of a field, did no better than predicting no change, and those with a gap of over 6 eV were about 1.2 eV off. The work and the dipole are unchecked. About a fifth of the library was added after this comparison: most of its magnets, ordered alloys and semimetals, every crystal of over 24 atoms, and those with Pr, Nd or a noble gas.", "properties": {"valence offset": {"bar": "missed, with a mean error in a change of 0.92 eV, against a bar of 0.35 and 1.76 for predicting no change", "least_change_taken_as_resolved": "0.95 eV"}, "conduction offset": {"bar": "missed, with a mean error in a change of 0.70 eV, against a bar of 0.35 and 1.42 for predicting no change", "least_change_taken_as_resolved": "0.95 eV"}}}, "known_limit": "Our DFT code often warns that a k-mesh, which is shifted off Γ, lacks the crystal's symmetry. For 107 bulk crystals with that warning, the HSE06 gaps were within 0.1 eV of VASP's. Its effect on the slabs is untested.", "warnings": ["Only those faces of SrBi₂Ta₂O₉ that have small cells were tried, so it may have one of lower energy.", "Nothing tests how far the two crystals would react in time, or whether this interface could be grown. Other faces, endings or oxygen contents can give very different values."], "caution": "Some of these results are doubtful; see the notes after them.", "substrate": {"formula": "HfO2", "space_group": "P4_2/nmc", "lattice_lengths_A": [3.564, 3.564, 5.152], "face": "(001)", "cells_in_the_ending": 1, "outer_planes_before_relaxing": "O, Hf at 1.0 Å, O at 2.1 Å, O at 2.6 Å", "on_the_relaxed_bare_face": "each element's outermost atom lies at a depth of 0.0 Å for O and 0.9 Å for Hf", "hse06_gap_eV": 6.3, "r2scan_rvv10_gap_without_spin_orbit_coupling_eV": 5.16, "spin_orbit_coupling_included": true, "bare_ionisation_energy_eV": 9.08, "bare_electron_affinity_eV": 2.77}, "film": {"formula": "SrBi2Ta2O9", "space_group": "Cmc2_1", "lattice_lengths_A": [24.755, 5.533, 5.518], "face": "(100)", "cells_in_the_ending": 1, "outer_planes_before_relaxing": "O₂, Bi₂ at 1.3 Å, O₂ at 2.3 Å (the cut goes through a plane of O₄, and leaves it partly filled, with O₂)", "on_the_relaxed_bare_face": "each element's outermost atom lies at a depth of 0.0 Å for O, 1.1 Å for Bi, 4.2 Å for Ta and 6.2 Å for Sr", "note": "The lattice lengths are the unstrained crystal's, and the bare levels the strained film's.", "hse06_gap_eV": 3.74, "r2scan_rvv10_gap_without_spin_orbit_coupling_eV": 2.9, "spin_orbit_coupling_included": true, "bare_ionisation_energy_eV": 8.67, "bare_electron_affinity_eV": 4.93}, "fit": "2 cells of SrBi₂Ta₂O₉(100) on 5 of HfO₂(001), with [011] along [120], in 63.5 Å² and 217 atoms; the film is strained by +2.1% and +1.8% in the plane and −1.2% along its normal", "values": {"valence_offset_eV": 0.4, "conduction_offset_eV": -2.17, "work_of_separation_J_per_m2": 2.1, "shortest_distance_across_A": 2.07, "interface_dipole_eV": -0.01, "alignment": "straddling (type I), with the lower conduction edge in SrBi₂Ta₂O₉ and the higher valence edge in SrBi₂Ta₂O₉"}, "standard_errors": {}, "definitions": {"valence_offset_eV": "The film's valence edge less the substrate's.", "conduction_offset_eV": "The film's conduction edge less the substrate's.", "work_of_separation_J_per_m2": "The energy to part the interface into two relaxed slabs, with the film still strained.", "shortest_distance_across_A": "The shortest distance between an atom of the substrate and one of the film.", "interface_dipole_eV": "How far joining raises the film's levels against the substrate's, from where a common vacuum level puts them."}, "search": ["the learned potential PET-MAD, with D3's dispersion, relaxed 32 placings, and has a work of separation of 1.99 J/m² for this one", "HfO₂ ends, before relaxing and in one cell of its face, in O, Hf at 1.0 Å, O at 2.1 Å, O at 2.6 Å", "SrBi₂Ta₂O₉ ends, before relaxing and in one cell of its face, in O₂, Bi₂ at 1.3 Å, O₂ at 2.3 Å (the cut goes through a plane of O₄, and leaves it partly filled, with O₂)"], "other_endings": [], "bonding": "shortest distance across 2.07 Å (O–Hf, the film's atom first); contacts within 1.17 times their covalent radii and 0.7 Å of both atoms' shortest: O–Hf 11.0 per nm² at 2.07–2.62 Å, Bi–O 7.9 per nm² at 2.16–2.31 Å", "structure": {"cell_A": [[3.564, 7.128, 0.0], [-7.128, 3.564, 0.0], [0.0, 0.0, 56.0]], "symbols": "O Hf O O Hf O O Hf O O Hf O O Hf O O Hf O O Hf O O Hf O O Hf O O Hf O O Hf O O Hf O O Hf O O Hf O O Hf O O Hf O O Hf O O Hf O O Hf O O Hf O O Hf O O Hf O O Hf O O Hf O O Hf O O Hf O O Hf O O Hf O O Hf O O Hf O O Hf O O Hf O O Hf O O Hf O O Hf O O O Bi Bi O O Ta Ta O O O O Sr Sr O O O O O O Ta Ta O O Bi Bi O O O O Bi Bi O O Ta Ta O O O O Sr Sr O O O O Ta Ta O O O O Bi Bi O O O O Bi Bi O O Ta Ta O O O O Sr Sr O O O O O O Ta Ta O O Bi Bi O O O O Bi Bi O O Ta Ta O O O O Sr Sr O O O O Ta Ta O O O O Bi Bi O O", "substrate_atoms": 105, "positions_from_the_learned_potential_A": [[-1.81, 3.57, 6.61], [-1.8, 5.35, 7.55], [-3.59, 5.36, 8.49], [-1.8, 3.57, 9.22], [-3.59, 3.56, 10.19], [-3.57, 5.35, 11.19], [-1.78, 3.56, 11.79], [-1.78, 5.35, 12.8], [-3.56, 5.35, 13.84], [-1.78, 3.56, 14.34], [-3.56, 3.56, 15.38], [-3.56, 5.35, 16.41], [-1.78, 3.56, 16.91], [-1.78, 5.35, 17.95], [-3.57, 5.33, 18.94], [-1.74, 3.56, 19.5], [-3.55, 3.56, 20.49], [-3.24, 5.35, 21.38], [-1.84, 3.43, 22.14], [-1.87, 5.24, 23.04], [-3.67, 5.61, 23.88], [-1.81, 7.14, 6.61], [-1.8, 8.92, 7.55], [-3.59, 8.92, 8.49], [-1.8, 7.14, 9.22], [-3.59, 7.13, 10.19], [-3.57, 8.91, 11.19], [-1.78, 7.13, 11.79], [-1.78, 8.91, 12.8], [-3.56, 8.91, 13.84], [-1.78, 7.13, 14.34], [-3.56, 7.13, 15.38], [-3.56, 8.91, 16.41], [-1.78, 7.13, 16.91], [-1.78, 8.91, 17.95], [-3.58, 8.91, 19.0], [-1.76, 7.15, 19.54], [-3.57, 7.14, 20.55], [-3.5, 8.94, 21.6], [-1.69, 7.14, 22.22], [-1.71, 9.02, 23.01], [-3.33, 8.6, 24.12], [-5.37, 3.57, 6.61], [-5.37, 5.35, 7.55], [-0.02, 1.79, 8.49], [-5.37, 3.57, 9.22], [3.54, 7.13, 10.19], [-0.0, 1.78, 11.19], [-5.34, 3.56, 11.79], [-5.35, 5.35, 12.8], [0.0, 1.78, 13.84], [-5.35, 3.56, 14.34], [0.0, 0.0, 15.38], [0.0, 1.78, 16.41], [-5.35, 3.56, 16.91], [-5.35, 5.35, 17.95], [0.0, 1.76, 19.0], [-5.36, 3.56, 19.5], [-3.56, 10.69, 20.52], [-0.02, 1.74, 21.62], [-5.23, 3.69, 22.07], [-5.62, 5.42, 23.23], [-0.3, 1.95, 24.2], [1.76, 3.57, 6.61], [1.76, 5.35, 7.55], [-0.02, 5.36, 8.49], [1.76, 3.57, 9.22], [-0.02, 3.56, 10.19], [-0.0, 5.35, 11.19], [-5.34, 7.13, 11.79], [1.78, 5.35, 12.8], [-0.0, 5.35, 13.84], [1.78, 3.56, 14.34], [0.0, 3.56, 15.38], [-0.0, 5.35, 16.41], [1.78, 3.56, 16.91], [1.78, 5.35, 17.95], [0.01, 5.36, 19.02], [-5.35, 7.11, 19.49], [0.02, 3.51, 20.54], [-0.05, 5.22, 21.66], [-5.26, 7.07, 22.03], [1.9, 5.21, 23.3], [-0.21, 5.61, 24.37], [1.76, 7.14, 6.61], [-1.8, 1.79, 7.55], [-0.02, 8.92, 8.49], [1.76, 7.14, 9.22], [-0.02, 7.13, 10.19], [-0.0, 8.91, 11.19], [1.78, 7.13, 11.79], [-1.78, 1.78, 12.8], [-3.56, 1.78, 13.84], [1.78, 7.13, 14.34], [0.0, 7.13, 15.38], [-3.56, 1.78, 16.41], [1.78, 7.13, 16.91], [-1.78, 1.78, 17.95], [-3.56, 1.84, 18.96], [1.76, 7.14, 19.56], [-0.02, 7.01, 20.63], [-0.03, 8.89, 21.54], [1.69, 7.02, 22.19], [-1.96, 1.67, 23.13], [-0.1, 8.55, 24.2], [0.62, 3.21, 49.39], [-3.66, 7.14, 49.39], [-3.41, 2.54, 48.27], [-1.94, 7.05, 48.27], [-0.99, 3.27, 47.0], [0.42, 7.91, 47.0], [-1.08, 3.82, 45.2], [0.69, 7.42, 45.19], [-2.96, 4.67, 45.25], [-0.3, 5.61, 45.24], [0.64, 2.97, 44.76], [-3.79, 7.35, 44.77], [-1.96, 6.51, 43.16], [1.6, 4.75, 43.16], [0.66, 7.15, 43.16], [-1.29, 4.01, 43.16], [-3.76, 7.33, 41.45], [0.65, 2.99, 41.47], [-0.34, 5.63, 41.11], [-2.98, 4.61, 41.08], [0.7, 7.41, 41.1], [-1.08, 3.84, 41.1], [0.42, 7.68, 39.26], [-1.12, 3.47, 39.25], [-1.67, 6.86, 38.28], [-3.34, 2.93, 38.26], [-0.07, 5.79, 37.08], [-2.69, 4.72, 37.08], [-3.58, 7.39, 37.01], [0.82, 3.11, 37.01], [-4.23, 5.61, 35.83], [-0.78, 4.19, 35.81], [-2.01, 6.14, 34.83], [1.31, 5.0, 34.82], [-1.97, 6.51, 32.99], [1.59, 4.74, 32.99], [-3.88, 7.28, 32.99], [0.55, 2.96, 32.98], [-0.24, 5.66, 32.61], [-2.87, 4.66, 32.63], [-1.07, 3.83, 30.93], [0.71, 7.42, 30.93], [1.56, 4.47, 30.92], [-2.18, 6.68, 30.93], [-2.94, 4.68, 29.13], [-0.26, 5.63, 29.29], [1.57, 4.76, 28.86], [-2.0, 6.47, 28.84], [0.6, 2.97, 28.91], [-3.85, 7.36, 28.83], [1.26, 5.17, 27.06], [-1.83, 6.17, 26.98], [-0.21, 3.45, 25.81], [-3.72, 4.77, 25.89], [-2.15, 3.82, 24.8], [1.5, 3.61, 24.58], [-1.16, 8.56, 49.39], [-1.88, 1.79, 49.39], [1.94, 4.32, 48.27], [-0.16, 1.7, 48.27], [-2.77, 8.61, 47.0], [-4.93, 6.13, 47.0], [-2.87, 9.17, 45.2], [-4.66, 5.64, 45.19], [2.39, 6.45, 45.25], [-5.65, 3.83, 45.24], [-1.14, 8.31, 44.76], [-2.01, 2.0, 44.77], [-0.17, 1.16, 43.16], [-3.74, 2.97, 43.16], [-4.68, 5.36, 43.16], [-3.07, 9.35, 43.16], [-1.98, 1.98, 41.45], [-1.13, 8.33, 41.47], [-5.69, 3.85, 41.11], [2.36, 6.39, 41.08], [-4.65, 5.63, 41.1], [-2.86, 9.19, 41.1], [-4.93, 5.9, 39.26], [-2.9, 8.81, 39.25], [0.11, 1.51, 38.28], [2.01, 4.72, 38.26], [-5.41, 4.0, 37.08], [2.65, 6.5, 37.08], [-1.8, 2.04, 37.01], [-0.96, 8.46, 37.01], [1.12, 7.39, 35.83], [-2.57, 9.54, 35.81], [-0.23, 0.79, 34.83], [-4.04, 3.22, 34.82], [-0.19, 1.17, 32.99], [-3.76, 2.96, 32.99], [-2.09, 1.94, 32.99], [-1.24, 8.31, 32.98], [-5.59, 3.88, 32.61], [2.48, 6.44, 32.63], [-2.85, 9.18, 30.93], [-4.64, 5.64, 30.93], [-3.79, 2.69, 30.92], [-0.4, 1.34, 30.93], [2.48, 6.48, 29.2], [-5.6, 3.84, 29.19], [-3.77, 2.88, 28.87], [-0.19, 1.19, 28.89], [-1.19, 8.24, 28.95], [-2.05, 2.0, 28.97], [-3.91, 2.86, 27.02], [-0.2, 1.1, 26.99], [-3.29, 9.83, 25.98], [0.21, 7.05, 25.92], [2.08, 6.76, 24.84], [-5.43, 3.73, 24.71]], "relaxed_positions_A": [[-1.81, 3.57, 6.61], [-1.8, 5.35, 7.55], [-3.59, 5.36, 8.49], [-1.8, 3.57, 9.22], [-3.59, 3.56, 10.19], [-3.57, 5.35, 11.19], [-1.78, 3.56, 11.79], [-1.78, 5.35, 12.8], [-3.56, 5.35, 13.84], [-1.78, 3.56, 14.34], [-3.56, 3.56, 15.38], [-3.56, 5.35, 16.41], [-1.78, 3.56, 16.91], [-1.78, 5.35, 17.95], [-3.57, 5.31, 18.94], [-1.73, 3.55, 19.51], [-3.55, 3.55, 20.5], [-3.23, 5.34, 21.38], [-1.87, 3.41, 22.16], [-1.86, 5.22, 23.05], [-3.67, 5.65, 23.86], [-1.81, 7.14, 6.61], [-1.8, 8.92, 7.55], [-3.59, 8.92, 8.49], [-1.8, 7.14, 9.22], [-3.59, 7.13, 10.19], [-3.57, 8.91, 11.19], [-1.78, 7.13, 11.79], [-1.78, 8.91, 12.8], [-3.56, 8.91, 13.84], [-1.78, 7.13, 14.34], [-3.56, 7.13, 15.38], [-3.56, 8.91, 16.41], [-1.78, 7.13, 16.91], [-1.78, 8.91, 17.95], [-3.58, 8.91, 19.0], [-1.76, 7.14, 19.53], [-3.56, 7.12, 20.55], [-3.45, 8.93, 21.6], [-1.67, 7.12, 22.22], [-1.69, 9.0, 22.99], [-3.3, 8.62, 24.13], [-5.37, 3.57, 6.61], [-5.37, 5.35, 7.55], [-0.02, 1.79, 8.49], [-5.37, 3.57, 9.22], [3.54, 7.13, 10.19], [-0.0, 1.78, 11.19], [-5.34, 3.56, 11.79], [-5.35, 5.35, 12.8], [0.0, 1.78, 13.84], [-5.35, 3.56, 14.34], [0.0, 0.0, 15.38], [0.0, 1.78, 16.41], [-5.35, 3.56, 16.91], [-5.35, 5.35, 17.95], [0.0, 1.75, 19.01], [-5.36, 3.55, 19.5], [-3.57, 10.66, 20.5], [-0.04, 1.7, 21.63], [-5.2, 3.69, 22.07], [-5.62, 5.42, 23.23], [-0.32, 2.02, 24.18], [1.76, 3.57, 6.61], [1.76, 5.35, 7.55], [-0.02, 5.36, 8.49], [1.76, 3.57, 9.22], [-0.02, 3.56, 10.19], [-0.0, 5.35, 11.19], [-5.34, 7.13, 11.79], [1.78, 5.35, 12.8], [0.0, 5.35, 13.84], [1.78, 3.56, 14.34], [0.0, 3.56, 15.38], [0.0, 5.35, 16.41], [1.78, 3.56, 16.91], [1.78, 5.35, 17.95], [0.01, 5.34, 19.03], [-5.34, 7.09, 19.49], [0.02, 3.48, 20.54], [-0.09, 5.19, 21.65], [-5.27, 7.08, 22.03], [1.91, 5.18, 23.33], [-0.15, 5.62, 24.34], [1.76, 7.14, 6.61], [-1.8, 1.79, 7.55], [-0.02, 8.92, 8.49], [1.76, 7.14, 9.22], [-0.02, 7.13, 10.19], [-0.0, 8.91, 11.19], [1.78, 7.13, 11.79], [-1.78, 1.78, 12.8], [-3.56, 1.78, 13.84], [1.78, 7.13, 14.34], [0.0, 7.13, 15.38], [-3.56, 1.78, 16.41], [1.78, 7.13, 16.91], [-1.78, 1.78, 17.95], [-3.56, 1.85, 18.95], [1.76, 7.13, 19.55], [-0.03, 6.97, 20.62], [-0.01, 8.86, 21.52], [1.7, 6.96, 22.15], [-1.94, 1.6, 23.09], [-0.08, 8.57, 24.19], [0.62, 3.27, 49.39], [-3.67, 7.2, 49.38], [-3.42, 2.59, 48.26], [-1.95, 7.11, 48.26], [-1.0, 3.32, 46.99], [0.41, 7.97, 46.99], [-1.09, 3.88, 45.19], [0.68, 7.48, 45.19], [-2.96, 4.72, 45.24], [-0.31, 5.67, 45.23], [0.63, 3.02, 44.76], [-3.8, 7.4, 44.77], [-1.96, 6.56, 43.15], [1.6, 4.81, 43.15], [0.66, 7.2, 43.15], [-1.29, 4.07, 43.15], [-3.77, 7.39, 41.45], [0.64, 3.04, 41.46], [-0.35, 5.69, 41.1], [-2.99, 4.67, 41.08], [0.69, 7.47, 41.09], [-1.09, 3.9, 41.09], [0.41, 7.74, 39.25], [-1.12, 3.52, 39.25], [-1.68, 6.92, 38.27], [-3.34, 2.99, 38.25], [-0.07, 5.84, 37.07], [-2.7, 4.77, 37.07], [-3.59, 7.45, 37.0], [0.82, 3.17, 37.0], [-4.23, 5.67, 35.82], [-0.79, 4.25, 35.8], [-2.02, 6.2, 34.82], [1.3, 5.06, 34.82], [-1.98, 6.57, 32.98], [1.58, 4.8, 32.98], [-3.88, 7.34, 32.99], [0.54, 3.02, 32.97], [-0.25, 5.72, 32.61], [-2.87, 4.71, 32.62], [-1.07, 3.89, 30.92], [0.7, 7.48, 30.92], [1.55, 4.53, 30.92], [-2.18, 6.74, 30.92], [-2.94, 4.73, 29.13], [-0.26, 5.69, 29.27], [1.57, 4.81, 28.86], [-2.0, 6.52, 28.83], [0.6, 3.02, 28.89], [-3.85, 7.41, 28.82], [1.28, 5.22, 27.04], [-1.83, 6.25, 26.97], [-0.22, 3.46, 25.83], [-3.72, 4.9, 25.91], [-2.13, 3.95, 24.85], [1.53, 3.6, 24.61], [-1.16, 8.61, 49.39], [-1.88, 1.85, 49.38], [1.93, 4.37, 48.26], [-0.17, 1.76, 48.26], [-2.78, 8.67, 46.99], [-4.93, 6.19, 46.99], [-2.87, 9.22, 45.19], [-4.66, 5.7, 45.19], [2.38, 6.51, 45.24], [-5.65, 3.89, 45.23], [-1.15, 8.37, 44.76], [-2.01, 2.06, 44.77], [-0.18, 1.22, 43.15], [-3.75, 3.03, 43.15], [-4.69, 5.42, 43.15], [-3.08, 9.41, 43.15], [-1.99, 2.04, 41.45], [-1.14, 8.39, 41.46], [-5.69, 3.91, 41.1], [2.36, 6.45, 41.08], [-4.65, 5.69, 41.09], [-2.87, 9.24, 41.09], [-4.93, 5.95, 39.25], [-2.91, 8.87, 39.25], [0.11, 1.57, 38.27], [2.0, 4.77, 38.25], [-5.42, 4.06, 37.07], [2.65, 6.56, 37.07], [-1.8, 2.1, 37.0], [-0.96, 8.52, 37.0], [1.11, 7.45, 35.82], [-2.57, 9.59, 35.8], [-0.23, 0.85, 34.82], [-4.04, 3.28, 34.82], [-0.19, 1.22, 32.98], [-3.76, 3.02, 32.98], [-2.1, 1.99, 32.99], [-1.24, 8.36, 32.97], [-5.59, 3.94, 32.61], [2.47, 6.49, 32.62], [-2.85, 9.24, 30.92], [-4.64, 5.7, 30.92], [-3.8, 2.75, 30.92], [-0.4, 1.39, 30.92], [2.47, 6.54, 29.2], [-5.61, 3.9, 29.18], [-3.78, 2.93, 28.86], [-0.2, 1.24, 28.89], [-1.19, 8.3, 28.94], [-2.05, 2.05, 28.95], [-3.93, 2.97, 27.01], [-0.22, 1.12, 26.99], [-3.26, 9.88, 25.98], [0.25, 7.06, 25.91], [2.12, 6.82, 24.8], [-5.43, 3.8, 24.72]], "largest_force_eV_per_A": 0.123}, "notes_on_the_results": {"warnings": ["SrBi₂Ta₂O₉'s bare levels, and so the dipole, are those of its partly filled plane, and may be far from a real surface's. So may the line-up, where the crystals hardly bond.", "The joined cell has rearranged, moving an atom of O in SrBi₂Ta₂O₉ by 2.8 Å, and another search could end elsewhere.", "The crystals have begun to react or mix, and the values include that. These atoms have lost at least half of their shortest bonds to their own crystal, and are bonded to the other: 1 O of SrBi₂Ta₂O₉ (from Bi to Hf)."]}, "run_times": ["structure search with the learned potential PET-MAD and D3 (217 atoms): 1,039 s on 16 vCPUs (Intel Xeon).", "r²SCAN+rVV10 potentials and edges of a bulk crystal in our DFT code, 2 runs (6 to 28 atoms): 4 to 16 s each on 16 vCPUs (AMD EPYC).", "HSE06 band edges of a bulk crystal in our DFT code (6 atoms): 7 s on 16 vCPUs (AMD EPYC).", "HSE06 band edges of a bulk crystal in our DFT code (28 atoms): 33 s on 60 vCPUs (AMD EPYC).", "r²SCAN+rVV10 relaxation of a slab in our DFT code, 3 runs (105 to 217 atoms): 42 to 1,010 s each on 16 vCPUs (AMD EPYC, Intel Xeon).", "r²SCAN+rVV10 single point of a slab in our DFT code (217 atoms): 304 s on 60 vCPUs (Intel Xeon).", "r²SCAN+rVV10 single point of a slab in our DFT code, 2 runs (105 to 112 atoms): 107 to 162 s each on 16 vCPUs (AMD EPYC, Intel Xeon)."]}